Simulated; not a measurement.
{"property": "how strain changes a point defect's energies", "host": "wurtzite GaN", "formula": "GaN", "defect": "Zn on a site of Ga paired with an interstitial Be", "symbol": "Zn_Ga–Be_i", "method": "Plane-wave PAW DFT, in a supercell of 156 sites with one k-point away from Γ, Gaussian smearing of 0.01 eV and no symmetry, at 0 K and without vibrations, dispersion or spin–orbit coupling. Each charge starts from its own lowest site, structure and spin, which a search of many sites, rebonded shapes and random moves had found in r²SCAN and HSE06, without strain and with an older build. HSE06 relaxed the atoms to 0.005 eV/Å without strain, and to 0.01 at each strain of the series. DD-r²SCAN and r²SCAN each moved the atoms again, without strain. Each method has its own lattice and elastic constants, and its cutoff's middle is 510 eV in HSE06, 570 eV in DD-r²SCAN and 570 eV in r²SCAN. DD-r²SCAN is a dielectric-dependent global hybrid on r²SCAN, whose 18.4% of exact exchange is the inverse of r²SCAN's optical permittivity. G₀W₀ gives only the slope of the host's gap, on r²SCAN's orbitals and lattice and among 6×6×2 k-points, and warned that its gap or screening isn't converged. Each relaxed cell was searched for lower electronic states. A strained one starts from the unstrained structure and magnetic order, so another form may come lower under strain. Dipoles come from the stress less the perfect supercell's, averaged over the defect's own symmetry. Charged formation energies have Kumagai and Oba's correction, with r²SCAN's static permittivity and its slope in the strain. Their dipoles take the band edge's own slope, in place of the program's estimated offset.", "known_error": "Against measurements, and as a share of their mean size, HSE06 missed the volumes of 12 dopants in Si, Ge, GaAs and diamond by 20% on average, the pressure shifts of 16 levels in Si, Ge, GaAs and InP by 19%, and the traceless dipoles of 6 defects in Si and diamond by 26%, with every clear sign right. Most of those levels' shifts are largely the band's own. No other host was checked, and so no oxide or nitride.", "definitions": "Strain and stress are positive in tension. The conventional cell's a lies along x and its b in the plane of x and y, and tensors are listed as xx, yy, zz, yz, xz and xy. The elastic dipole is minus the formation energy's slope in the strain, with the atoms' chemical potentials fixed. The relaxation volume is that energy's slope in the pressure, where 1 Å³ is 6.24 meV/GPa. It's the crystal's change of volume at a fixed number of sites. An atom's listed neighbours are only its nearest, and may leave out bonds that are over about a tenth longer. A charged defect's values depend on where its electrons go, and have the Fermi level tied to the valence band's top unless they name the conduction band. Where a strain splits either edge, dipoles and slopes take its mean, while the series takes the highest valence state and the lowest conduction one. Under biaxial strain the crystal is a film on the named plane with a free face, and under uniaxial stress a bar along the named direction with free sides, both by linear elasticity. Slopes are for the printed orientation under each equivalent plane or direction. The series takes at each sign the one that lowers the energy most, as if the defect could turn. The values hold only for the printed form and its copies under the host's symmetry. Any form on an unlike site or along an unlike bond (basal instead of along c, or the reverse) wasn't strained, though it can lie close in energy and have slopes of the other sign.", "notes": [], "host_crystal": {"space_group": "P6_3mc", "a_b_c_Å": {"HSE06": [3.185, 3.185, 5.178], "DD-r²SCAN": [3.171, 3.171, 5.157], "r²SCAN": [3.184, 3.184, 5.184]}, "volume_per_atom_Å3": {"HSE06": 11.37, "DD-r²SCAN": 11.23, "r²SCAN": 11.38}, "bulk_modulus_GPa": {"HSE06": 199, "DD-r²SCAN": 209, "r²SCAN": 196}, "elastic_constants_in_HSE06_GPa": {"C11": 368, "C12": 134, "C13": 96, "C33": 402, "C44": 101, "C66": 117}, "band_gap_eV": {"HSE06": 3.22, "DD-r²SCAN": 3.81, "r²SCAN": 2.37}, "gap_under_pressure_meV_per_GPa": {"HSE06": 38.6, "DD-r²SCAN": 37.6, "r²SCAN": 35.7, "G₀W₀": 46.2}, "dipole_to_add_per_unit_charge_for_the_conduction_band_in_HSE06_eV": [5.9, 5.9, 11.2, 0.0, 0.0, 0.0]}, "states": [{"charge": 1, "net_spin_μB": 0, "structure_in_HSE06": {"point_group_within_0.1_Å": "m", "in_words": "One Be lies between the sites, with 3 N at 1.65 to 1.74 Å, 1 Zn at 2.23 Å and 2 Ga at 2.27 Å. One Zn has 2 N at 1.92 to 1.94 Å, 2 N at 2.16 Å and 1 Be at 2.23 Å, and lies 0.32 Å from a site of Ga, which in the perfect crystal has 4 neighbours at a mean 1.95 Å.", "nearest_atoms_Å": ["Zn -0.87 0.50 0.48", "Be 0.87 -0.50 -0.48", "N -0.48 -1.44 -0.36", "N 1.01 1.14 -0.36", "N 2.37 -1.37 -0.34", "N -2.36 1.36 -0.37", "N -0.65 0.38 2.41", "Ga 0.94 -2.58 0.42", "Ga 2.71 0.48 0.42"]}, "Bader_charges_and_volumes_in_HSE06": "Be +1.70 e and 1.6 Å³; Zn +1.08 e and 10.4 Å³; the perfect host's Ga +1.69 e and 9.1 Å³; the perfect host's N -1.69 e and 13.7 Å³", "elastic_dipole_eV": {"HSE06": [7.0, 6.5, 10.8, 0.0, 0.1, -0.4], "DD-r²SCAN": [7.3, 6.9, 11.0, -0.1, 0.1, -0.4], "r²SCAN": [7.3, 6.8, 10.7, -0.1, 0.1, -0.4]}, "relaxation_volume_Å3": {"HSE06": 6.5, "DD-r²SCAN": 6.5, "r²SCAN": 6.8}, "relaxation_volume_with_the_Fermi_level_at_the_conduction_band_Å3": {"HSE06": 12.7, "DD-r²SCAN": 12.5, "r²SCAN": 12.5}, "slopes_of_the_formation_energy": {"meV_per_%_of_biaxial_strain": {"(0 0 1)": {"HSE06": -83, "DD-r²SCAN": -89, "r²SCAN": -91}}, "meV_per_%_of_strain_under_uniaxial_stress": {"[1 0 0], [0 1 0]": {"HSE06": -32, "DD-r²SCAN": -33, "r²SCAN": -33}, "[1 1 0]": {"HSE06": -21, "DD-r²SCAN": -23, "r²SCAN": -25}}}}], "agreement_of_the_methods": "Each of the defect's volumes and slopes has 3 methods. Of the 5 that aren't close to zero, they agree on every sign, and their range is a median 5% of the largest size.", "series_in_HSE06": {"hydrostatic_pressure": {"volume_change_%": [-1.5, 0.0, 1.5], "pressure_GPa": [3.09, 0.0, -2.88], "band_gap_eV": [3.341, 3.225, 3.11], "charge_+1": {"change_in_formation_energy_meV": [122, 0, -120], "the_same_at_the_conduction_band_meV": [239, 0, -235], "mean_distance_from_Be_to_its_3_nearest_N_Å": [1.677, 1.683, 1.689], "mean_distance_from_Zn_to_its_2_nearest_N_Å": [1.919, 1.928, 1.937]}}, "biaxial_strain_on_(0 0 1)": {"strain_%": [-2.0, -1.0, 0.0, 1.0, 2.0], "stress_GPa": [-9.77, -4.71, 0.0, 4.37, 8.4], "volume_change_per_unit_strain": 1.52, "band_gap_eV": [3.321, 3.282, 3.225, 3.094, 2.944], "rise_of_the_valence_top_beyond_its_mean_slope_meV": [15, 4, 0, 62, 137], "charge_+1": {"change_in_formation_energy_meV": [170, 84, 0, -24, -42], "the_same_at_the_conduction_band_meV": [266, 141, 0, -155, -322], "mean_distance_from_Be_to_its_3_nearest_N_Å": [1.661, 1.672, 1.683, 1.694, 1.704], "mean_distance_from_Zn_to_its_2_nearest_N_Å": [1.914, 1.921, 1.928, 1.935, 1.942]}}, "uniaxial_stress_along_[1 0 0]_unless_another_is_named": {"strain_%": [-1.0, 0.0, 1.0], "stress_GPa": [-3.15, 0.0, 3.02], "volume_change_per_unit_strain": 0.52, "band_gap_eV": [3.206, 3.225, 3.166], "rise_of_the_valence_top_beyond_its_mean_slope_meV": [39, 0, 36], "charge_+1": {"direction": ["[1 1 0]", null, "[1 0 0]"], "change_in_formation_energy_meV": [60, 0, 4], "the_same_at_the_conduction_band_meV": [41, 0, -55], "mean_distance_from_Be_to_its_3_nearest_N_Å": [1.679, 1.683, 1.686], "mean_distance_from_Zn_to_its_2_nearest_N_Å": [1.928, 1.928, 1.932]}}}, "run_times": ["HSE06 relaxation and search for lower states of the perfect supercell, in the DFT code (156 atoms): 30 s on one H200.", "HSE06 relaxation and search for lower states, in the DFT code (157 atoms): 29 s on one H100.", "HSE06 relaxations and searches for lower states under strain of the perfect supercell, in the DFT code, 3 runs (156 atoms): 46 to 88 s each on one H200.", "HSE06 relaxations and searches for lower states under strain of the perfect supercell, in the DFT code (156 atoms): 52 s on one H100.", "HSE06 relaxations and searches for lower states under strain, in the DFT code (157 atoms): 199 s on one H100.", "DD-r²SCAN relaxation and search for lower states of the perfect supercell, in the DFT code (156 atoms): 40 s on one H200.", "DD-r²SCAN relaxation and search for lower states, in the DFT code (157 atoms): 40 s on one H100.", "r²SCAN relaxation and search for lower states of the perfect supercell, in the DFT code (156 atoms): 181 s on 8 vCPUs (AMD EPYC).", "r²SCAN relaxation and search for lower states, in the DFT code (157 atoms): 213 s on 8 vCPUs (AMD EPYC 9755)."]}